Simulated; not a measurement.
{"formula": "TaNbP2", "space_group": "Imm2", "property": "Bader charges", "method": {"name": "r²SCAN, with Bader's analysis of the density", "program": "our DFT code", "known_error": "In our tests on over 100 crystals, our DFT code's and VASP's mean charges of an element differed by 0.01 e in the median, and by about 0.3 e at most, in perchlorates, where our DFT code's match a calculation with all the electrons."}, "notes": ["A Bader charge is not an oxidation state: in a salt it's usually smaller, and in an alloy it also counts how the atoms share the space.", "Our own script averages the atoms' charges, and gives any maximum of the density on a bond between two like atoms of a non-metal or metalloid to those atoms.", "Electrons between the atoms, as in an electride, count as an atom's unless the density has a maximum there.", "The values leave out spin–orbit coupling."], "structure": {"cell": {"a": 3.327, "b": 3.337, "c": 11.42}, "sites": [["Ta", "2a", 0, 0, 0], ["Nb", "2b", 0, 0.5, 0.2502], ["P", "2a", 0, 0, 0.5827], ["P", "2b", 0, 0.5, 0.8336]], "relaxed_in": "r²SCAN", "starting_structure": "a guess, made by putting other elements into another crystal's structure, and relaxing or resizing it with learned potentials"}, "values": {"mean_charges_e": {"Ta": 1.33, "Nb": 1.24, "P": -1.28}, "mean_basin_volumes_Å3": {"Ta": 14.1, "Nb": 13.8, "P": 17.8}}, "ground_state": {"method": "r²SCAN", "program": "our DFT code", "energy_above_hull_meV_per_atom": 0, "magnetic_order": "none"}, "run_times": {"this_property": ["Our DFT code, r²SCAN single point with Bader charges (4 atoms, 3,200 k-points): 31 s on 4 vCPUs (AMD EPYC)."]}}